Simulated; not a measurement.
{"property": "how strain changes a point defect's energies", "host": "α-quartz", "formula": "SiO2", "defect": "Ir on a site of Si", "symbol": "Ir_Si", "method": "Plane-wave PAW DFT, in a supercell of 144 sites with one k-point away from Γ, Gaussian smearing of 0.01 eV and no symmetry, at 0 K and without vibrations, dispersion or spin–orbit coupling. Each charge starts from its own lowest site, structure and spin, which a search of many sites, rebonded shapes and random moves had found in r²SCAN and HSE06, without strain. HSE06 relaxed the atoms to 0.005 eV/Å without strain, and to 0.01 at each strain of the series. DD-r²SCAN and r²SCAN each moved the atoms again, without strain. Each method has its own lattice and elastic constants, and its cutoff's middle is 510 eV in HSE06, 570 eV in DD-r²SCAN and 570 eV in r²SCAN. DD-r²SCAN is a dielectric-dependent global hybrid on r²SCAN, whose 41.7% of exact exchange is the inverse of r²SCAN's optical permittivity. G₀W₀ gives only the slope of the host's gap, on r²SCAN's orbitals and lattice and among 4×4×2 k-points, and warned that its gap or screening isn't converged. Each relaxed cell was searched for lower electronic states, with an open shell's net spin held. A strained one starts from the unstrained structure and magnetic order, so another form may come lower under strain. Dipoles come from the stress less the perfect supercell's, averaged over the defect's own symmetry. Charged formation energies have Kumagai and Oba's correction, with r²SCAN's static permittivity and its slope in the strain. Their dipoles take the band edge's own slope, in place of the program's estimated offset.", "known_error": "Against measurements, and as a share of their mean size, HSE06 missed the volumes of 12 dopants in Si, Ge, GaAs and diamond by 20% on average, the pressure shifts of 16 levels in Si, Ge, GaAs and InP by 19%, and the traceless dipoles of 6 defects in Si and diamond by 26%, with every clear sign right. Most of those levels' shifts are largely the band's own. No other host was checked, and so no oxide or nitride.", "definitions": "Strain and stress are positive in tension. The conventional cell's a lies along x and its b in the plane of x and y, and tensors are listed as xx, yy, zz, yz, xz and xy. The elastic dipole is minus the formation energy's slope in the strain, with the atoms' chemical potentials fixed. The relaxation volume is that energy's slope in the pressure, where 1 Å³ is 6.24 meV/GPa. It's the crystal's change of volume at a fixed number of sites. An atom's listed neighbours are only its nearest, and may leave out bonds that are over about a tenth longer. A charged defect's values depend on where its electrons go, and have the Fermi level tied to the valence band's top unless they name the conduction band. Where a strain splits either edge, dipoles and slopes take its mean, while the series takes the highest valence state and the lowest conduction one. Under biaxial strain the crystal is a film on the named plane with a free face, and under uniaxial stress a bar along the named direction with free sides, both by linear elasticity. Slopes are for the printed orientation under each equivalent plane or direction. The series takes at each sign the one that lowers the energy most, as if the defect could turn. Each charge is oriented and turned by itself, so the difference of two charges' printed slopes needn't be a level's. The values hold only for the printed form and its copies under the host's symmetry. Any form on an unlike site or along an unlike bond wasn't strained, though it can lie close in energy and have slopes of the other sign.", "notes": ["In this host relaxation volumes, and the slopes that follow from them, can depend on the supercell's size. In r²SCAN a larger supercell changed 5 of 14 tested states' relaxation volumes in this host by 12 to 26%.", "A charged state's volume from the pressure series' energies is rough in this host. A level that involves a strongly relaxed state can depend on the cell. ", "By the search it can also take the charge -4, -3, -2 and +2, at which it wasn't strained.", "All the methods share a supercell and k-point that needn't have the host's symmetry. Where an unpaired electron has nearly equal orbitals to choose from, that can pick one or turn the dipole."], "host_crystal": {"space_group": "P3_221", "a_b_c_Å": {"HSE06": [4.982, 4.982, 5.467], "DD-r²SCAN": [4.904, 4.904, 5.392], "r²SCAN": [4.919, 4.919, 5.416]}, "volume_per_atom_Å3": {"HSE06": 13.06, "DD-r²SCAN": 12.48, "r²SCAN": 12.61}, "bulk_modulus_GPa": {"HSE06": 32, "DD-r²SCAN": 36, "r²SCAN": 38}, "elastic_constants_in_HSE06_GPa": {"C11": 87, "C12": -3, "C13": 7, "C14": 20, "C24": -20, "C33": 94, "C44": 55, "C56": 20, "C66": 45}, "band_gap_eV": {"HSE06": 7.7, "DD-r²SCAN": 10.63, "r²SCAN": 6.61}, "gap_under_pressure_meV_per_GPa": {"HSE06": 105.0, "DD-r²SCAN": 129.0, "r²SCAN": 93.1, "G₀W₀": 77.2}, "dipole_to_add_per_unit_charge_for_the_conduction_band_in_HSE06_eV": [3.5, 3.5, 3.0, 0.0, 0.0, 0.0]}, "states": [{"charge": 1, "net_spin_μB": 0, "structure_in_HSE06": {"point_group_within_0.1_Å": "1", "in_words": "One Ir has 4 O at 1.78 to 1.88 Å, and lies 0.20 Å from a site of Si, which in the perfect crystal has 4 neighbours at a mean 1.61 Å. The host's other largest moves are O by 0.42 Å, O by 0.37 Å, O by 0.34 Å and O by 0.34 Å.", "nearest_atoms_Å": ["Ir 0.00 0.00 0.00", "O 0.10 -1.35 -1.15", "O -0.02 1.65 -0.78", "O -0.81 -0.39 1.58", "O 1.54 0.63 0.89"]}, "Bader_charges_and_volumes_in_HSE06": "Ir +2.06 e and 15.9 Å³; the perfect host's O -1.68 e and 18.2 Å³; the perfect host's Si +3.35 e and 2.7 Å³", "elastic_dipole_eV": {"HSE06": [-4.7, 1.8, 2.6, 0.0, -1.5, -0.6], "DD-r²SCAN": [-4.8, 1.6, 2.6, -0.3, -2.2, -1.6], "r²SCAN": [-3.7, 1.7, 3.9, -0.1, -1.5, -0.8]}, "relaxation_volume_Å3": {"HSE06": -1.3, "DD-r²SCAN": -1.7, "r²SCAN": 1.5}, "relaxation_volume_with_the_Fermi_level_at_the_conduction_band_Å3": {"HSE06": 15.5, "DD-r²SCAN": 18.9, "r²SCAN": 16.4}, "slopes_of_the_formation_energy": {"meV_per_%_of_biaxial_strain": {"(0 0 1)": {"HSE06": 33, "DD-r²SCAN": 35, "r²SCAN": 29}}, "meV_per_%_of_strain_under_uniaxial_stress": {"[1 0 0]": {"HSE06": 50, "DD-r²SCAN": 51, "r²SCAN": 44}, "[1 1 0]": {"HSE06": -1, "DD-r²SCAN": 5, "r²SCAN": 0}, "[0 1 0]": {"HSE06": -2, "DD-r²SCAN": -10, "r²SCAN": -7}}}}, {"charge": 0, "net_spin_μB": 3, "structure_in_HSE06": {"point_group_within_0.04_Å": "1", "in_words": "One Ir has 4 O at 1.85 to 1.86 Å, and lies on a site of Si, which in the perfect crystal has 4 neighbours at a mean 1.61 Å. One O lies between the sites, with 1 Si at 1.61 Å and 1 Ir at 1.85 Å. A second has the same distances. A site of O, which in the perfect crystal has 2 neighbours at a mean 1.61 Å, is empty, with 1 Ir at 1.69 Å and 1 Si at 1.90 Å from its middle. A site of O, which in the perfect crystal has 2 neighbours at a mean 1.61 Å, is empty, with 1 Ir at 1.67 Å and 1 Si at 1.92 Å from its middle. The host's other largest moves are O by 0.71 Å, O by 0.70 Å, O by 0.66 Å and O by 0.59 Å. The largest moments, in μB, are 1.89 on Ir, 0.25 on O, 0.25 on O and 0.23 on O.", "nearest_atoms_Å": ["O -1.52 0.65 -0.83", "Ir -0.32 -0.42 0.07", "O 1.17 -1.05 0.98", "Si 2.37 -0.83 2.03", "Si -1.98 1.73 -1.93", "O 0.32 -1.15 -1.53", "O -1.28 -0.27 1.65", "O 2.17 -2.04 3.07", "O -2.88 0.89 -2.95"]}, "Bader_charges_and_volumes_in_HSE06": "Ir +1.89 e and 20.9 Å³; O -1.31 e and 16.1 Å³; O -1.32 e and 16.0 Å³", "elastic_dipole_eV": {"HSE06": [7.4, 1.6, 11.5, 1.5, -5.0, -6.1], "DD-r²SCAN": [8.1, 3.8, 13.2, 1.3, -5.2, -5.0], "r²SCAN": [8.2, 5.1, 13.5, 0.8, -4.9, -4.3]}, "relaxation_volume_Å3": {"HSE06": 32.6, "DD-r²SCAN": 35.8, "r²SCAN": 35.7}, "slopes_of_the_formation_energy": {"meV_per_%_of_biaxial_strain": {"(0 0 1)": {"HSE06": -73, "DD-r²SCAN": -99, "r²SCAN": -101}}, "meV_per_%_of_strain_under_uniaxial_stress": {"[1 0 0]": {"HSE06": -59, "DD-r²SCAN": -61, "r²SCAN": -57}, "[1 1 0]": {"HSE06": 16, "DD-r²SCAN": -1, "r²SCAN": -6}, "[0 1 0]": {"HSE06": -61, "DD-r²SCAN": -64, "r²SCAN": -62}}}}, {"charge": -1, "net_spin_μB": 2, "structure_in_HSE06": {"point_group_within_0.04_Å": "1", "in_words": "One Ir has 4 O at 1.94 to 1.96 Å, and lies on a site of Si, which in the perfect crystal has 4 neighbours at a mean 1.61 Å. One O lies between the sites, with 1 Si at 1.60 Å and 1 Ir at 1.96 Å. One O lies between the sites, with 1 Si at 1.59 Å and 1 Ir at 1.96 Å. A site of O, which in the perfect crystal has 2 neighbours at a mean 1.61 Å, is empty, with 1 Si at 1.58 Å and 1 Ir at 1.61 Å from its middle. A site of O, which in the perfect crystal has 2 neighbours at a mean 1.61 Å, is empty, with 1 Si at 1.55 Å and 1 Ir at 1.65 Å from its middle. The host's other largest moves are O by 0.57 Å, O by 0.53 Å, O by 0.43 Å and O by 0.32 Å. The largest moments, in μB, are 1.43 on Ir, 0.14 on O, 0.13 on O and 0.11 on O.", "nearest_atoms_Å": ["O -0.40 0.74 -1.15", "Ir -0.55 -0.79 0.07", "O 0.78 0.10 1.21", "Si 1.88 -0.76 1.98", "Si -1.74 1.28 -1.83", "O -0.85 -2.14 -1.29", "O -1.51 -1.65 1.52", "O 2.30 0.12 3.28", "O -1.29 2.09 -3.16"]}, "Bader_charges_and_volumes_in_HSE06": "Ir +1.46 e and 19.6 Å³; O -1.39 e and 16.8 Å³; O -1.39 e and 16.6 Å³", "elastic_dipole_eV": {"HSE06": [-3.7, 3.2, 8.3, -0.7, 2.3, 5.7], "DD-r²SCAN": [-2.3, 3.1, 9.2, -0.8, 2.7, 4.6], "r²SCAN": [-1.7, 3.6, 8.7, -0.7, 2.3, 4.5]}, "relaxation_volume_Å3": {"HSE06": 11.1, "DD-r²SCAN": 12.9, "r²SCAN": 12.7}, "relaxation_volume_with_the_Fermi_level_at_the_conduction_band_Å3": {"HSE06": -5.7, "DD-r²SCAN": -7.8, "r²SCAN": -2.2}, "slopes_of_the_formation_energy": {"meV_per_%_of_biaxial_strain": {"(0 0 1)": {"HSE06": 17, "DD-r²SCAN": 6, "r²SCAN": 2}}, "meV_per_%_of_strain_under_uniaxial_stress": {"[1 0 0]": {"HSE06": 42, "DD-r²SCAN": 30, "r²SCAN": 29}, "[1 1 0]": {"HSE06": -53, "DD-r²SCAN": -47, "r²SCAN": -51}, "[0 1 0]": {"HSE06": 36, "DD-r²SCAN": 25, "r²SCAN": 25}}}}], "levels": [{"transition": "(+1/0)", "above_the_valence_band_eV": {"HSE06": 2.11, "DD-r²SCAN": 3.43, "r²SCAN": 1.66}, "growth_of_its_distance_from_the_valence_band_meV_per_GPa": {"HSE06": 212, "DD-r²SCAN": 234, "r²SCAN": 214}, "growth_of_its_distance_from_the_conduction_band_meV_per_GPa": {"HSE06": -107, "DD-r²SCAN": -105, "r²SCAN": -120}}, {"transition": "(0/-1)", "above_the_valence_band_eV": {"HSE06": 4.48, "DD-r²SCAN": 5.93, "r²SCAN": 3.56}, "growth_of_its_distance_from_the_valence_band_meV_per_GPa": {"HSE06": -134, "DD-r²SCAN": -143, "r²SCAN": -143}, "growth_of_its_distance_from_the_conduction_band_meV_per_GPa": {"HSE06": 239, "DD-r²SCAN": 272, "r²SCAN": 236}}], "agreement_of_the_methods": "Each of the defect's volumes and slopes has 3 methods. Of the 20 that aren't close to zero, they differ on the sign of 2 (the volume of the charge +1 and the uniaxial slope for the charge 0 on [1 1 0]), and their range is a median 16% of the largest size. They agree on the order of the charges' volumes.", "series_in_HSE06": {"hydrostatic_pressure": {"volume_change_%": [-1.5, 0.0, 1.5], "pressure_GPa": [0.52, 0.0, -0.45], "band_gap_eV": [7.754, 7.702, 7.649], "charge_+1": {"change_in_formation_energy_meV": [-2, 0, 10], "the_same_at_the_conduction_band_meV": [49, 0, -43], "mean_distance_from_Ir_to_its_4_nearest_O_Å": [1.827, 1.827, 1.828]}, "charge_0": {"change_in_formation_energy_meV": [103, 0, -90], "mean_distance_from_Ir_to_its_4_nearest_O_Å": [1.854, 1.855, 1.856]}, "charge_-1": {"change_in_formation_energy_meV": [36, 0, -32], "mean_distance_from_Ir_to_its_4_nearest_O_Å": [1.95, 1.951, 1.952]}, "(+1/0)_above_the_valence_band_eV": [2.219, 2.113, 2.013], "(0/-1)_above_the_valence_band_eV": [4.412, 4.479, 4.537]}, "biaxial_strain_on_(0 0 1)": {"strain_%": [-2.0, -1.0, 0.0, 1.0, 2.0], "stress_GPa": [-1.82, -0.88, 0.0, 0.78, 1.53], "volume_change_per_unit_strain": 1.85, "band_gap_eV": [7.834, 7.768, 7.702, 7.633, 7.55], "rise_of_the_valence_top_beyond_its_mean_slope_meV": [-1, -1, 0, 4, 21], "charge_+1": {"change_in_formation_energy_meV": [-64, -32, 0, 38, 93], "the_same_at_the_conduction_band_meV": [68, 33, 0, -31, -59], "mean_distance_from_Ir_to_its_4_nearest_O_Å": [1.825, 1.826, 1.827, 1.828, 1.83]}, "charge_0": {"change_in_formation_energy_meV": [177, 81, 0, -62, -102], "mean_distance_from_Ir_to_its_4_nearest_O_Å": [1.853, 1.854, 1.855, 1.856, 1.857]}, "charge_-1": {"change_in_formation_energy_meV": [-19, -14, 0, 20, 39], "mean_distance_from_Ir_to_its_4_nearest_O_Å": [1.947, 1.949, 1.951, 1.953, 1.956]}, "(+1/0)_above_the_valence_band_eV": [2.354, 2.226, 2.113, 2.013, 1.918], "(0/-1)_above_the_valence_band_eV": [4.283, 4.384, 4.479, 4.561, 4.62]}, "uniaxial_stress_along_[1 0 0]_unless_another_is_named": {"strain_%": [-1.0, 0.0, 1.0], "stress_GPa": [-0.8, 0.0, 0.8], "volume_change_per_unit_strain": 0.89, "band_gap_eV": [7.733, 7.702, 7.657], "rise_of_the_valence_top_beyond_its_mean_slope_meV": [0, 0, 13], "charge_+1": {"direction": ["[1 0 0]", null, "[0 1 0]"], "change_in_formation_energy_meV": [-50, 0, 12], "the_same_at_the_conduction_band_meV": [-19, 0, -34], "mean_distance_from_Ir_to_its_4_nearest_O_Å": [1.826, 1.827, 1.828]}, "charge_0": {"direction": ["[1 1 0]", null, "[0 1 0]"], "change_in_formation_energy_meV": [-8, 0, -63], "mean_distance_from_Ir_to_its_4_nearest_O_Å": [1.854, 1.855, 1.855]}, "charge_-1": {"direction": ["[1 0 0]", null, "[1 1 0]"], "change_in_formation_energy_meV": [-40, 0, -70], "mean_distance_from_Ir_to_its_4_nearest_O_Å": [1.948, 1.951, 1.949]}, "(+1/0)_above_the_valence_band_eV": [2.155, 2.113, 2.039], "(0/-1)_above_the_valence_band_eV": [4.446, 4.479, 4.471]}}, "run_times": ["HSE06 relaxation and search for lower states of the perfect supercell, in the DFT code (144 atoms): 24 s on one H200.", "HSE06 relaxation and search for lower states, in the DFT code, 3 runs (144 atoms): 1,877 to 2,729 s each on 8 vCPUs (Intel Xeon).", "HSE06 relaxations and searches for lower states under strain of the perfect supercell, in the DFT code, 2 runs (144 atoms): 36 to 37 s each on one H100.", "HSE06 relaxations and searches for lower states under strain of the perfect supercell, in the DFT code, 3 runs (144 atoms): 38 to 68 s each on one H200.", "HSE06 relaxations and searches for lower states under strain, in the DFT code, 3 runs (144 atoms): 193 to 280 s each on one H100.", "DD-r²SCAN relaxation and search for lower states of the perfect supercell, in the DFT code (144 atoms): 47 s on one H200.", "DD-r²SCAN relaxation and search for lower states, in the DFT code, 3 runs (144 atoms): 45 to 75 s each on one H100.", "r²SCAN relaxation and search for lower states of the perfect supercell, in the DFT code (144 atoms): 97 s on 8 vCPUs (AMD EPYC).", "r²SCAN relaxation and search for lower states, in the DFT code, 3 runs (144 atoms): 232 to 444 s each on 8 vCPUs (Intel Xeon)."]}